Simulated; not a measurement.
{"formula": "Sr3O(CO4)", "space_group": "I4/mcm", "property": "dielectric response", "method": {"name": "r²SCAN perturbation theory, at 0 K", "program": "dft", "known_error": "In our tests against measurements, in r²SCAN, electronic permittivities of main-group and closed-shell compounds were typically 4% too high (65 crystals)."}, "notes": ["The indices and the reflectance, at normal incidence, hold well below the gap and above the vibrations, and the polarisability is by Clausius and Mossotti's relation. A single permittivity is a mean over directions, and the single index and the reflectance follow from the mean electronic permittivity. The principal indices are listed lowest first, and the birefringence is their spread.", "Tensors have x along a and y in the plane of a and b, and a Born tensor is that of the atom at its site's listed position, with a row for each direction of the field. An element's sites are numbered in the structure's order.", "The listed frequencies are harmonic, at Γ and transverse, with each degenerate set given once, and a negative one is imaginary. Stability away from Γ wasn't calculated.", "The remaining notes are on the crystal's structure and ground state.", "The gap in r²SCAN is typically 20 to 30% too narrow, by our tests."], "structure": {"cell": {"a": 6.816, "c": 10.023}, "sites": [["Sr", "4a", 0, 0, 0.25], ["Sr", "8h", 0.1814, 0.6814, 0], ["C", "4b", 0, 0.5, 0.25], ["O", "4c", 0, 0, 0], ["O", "16l", 0.1182, 0.6182, 0.3328]], "relaxed_in": "r²SCAN", "starting_structure": "a guess, made by putting other elements into a known structure and scaling its cell"}, "values": {"static_permittivity": null, "electronic_permittivity": 3.34, "ionic_permittivity": null, "refractive_index": 1.83, "principal_refractive_indices": [1.827, 1.827, 1.831], "birefringence": 0.004, "reflectance_below_the_gap": 0.086, "electronic_polarisability_Å3_per_formula_unit": 12.2, "static_permittivity_tensor": null, "electronic_permittivity_tensor": [[3.34, 0, 0], [0, 3.34, 0], [0, 0, 3.35]], "born_charges_e": [{"site": "Sr1", "mean": 2.53, "tensor": [[2.45, 0, 0], [0, 2.45, 0], [0, 0, 2.69]]}, {"site": "Sr2", "mean": 2.51, "tensor": [[2.55, 0.04, 0], [0.04, 2.55, 0], [0, 0, 2.41]]}, {"site": "C", "mean": 2.64, "tensor": [[2.47, 0, 0], [0, 2.47, 0], [0, 0, 2.97]]}, {"site": "O1", "mean": -2.41, "tensor": [[-2.4, 0.12, 0], [-0.12, -2.4, 0], [0, 0, -2.45]]}, {"site": "O2", "mean": -1.94, "tensor": [[-1.91, -0.34, -0.37], [-0.34, -1.91, -0.37], [-0.43, -0.43, -2.01]]}], "infrared_active_frequencies_cm-1": [90, 159, 181, 183, 191, 194, 309, 336, 394, 672, 677, 970, 973], "permittivity_that_each_adds": null, "other_optical_frequencies_cm-1": [-22, 122, 125, 134, 139, 143, 156, 163, 173, 192, 238, 249, 258, 372, 471, 491, 507, 531, 643, 702, 883, 884, 990, 992], "highest_polar_longitudinal_frequency_cm-1": 1066}, "ground_state": {"method": "r²SCAN", "program": "dft", "energy_above_hull_meV_per_atom": 71, "magnetic_order": "none"}, "notes_on_the_results": {"notes": ["The static permittivity is too unsure to count as a result. A vibration at Γ is imaginary, at 22i cm⁻¹, so in r²SCAN the crystal would distort, unless zero-point motion or heat holds it. The ions' response holds only at a minimum. Moving the atoms along the vibration at 22i cm⁻¹ would lower the space group to C2/c or C2/m, or further, depending on how its components are combined. As calculated, the static permittivity would be 17.1 in the plane of a and b and 13.6 along c, with a mean of 15.9.", "The lowest optical vibration's kinetic energy is 87% Sr and 12% O, and the highest one's 85% C and 14% O.", "By site, the lowest vibration's kinetic energy is 48% Sr1, 38% Sr2 and 12% O2.", "The structure's symmetry forbids piezoelectricity."]}, "run_times": {"this_property": ["r²SCAN DFPT Γ-point phonons, permittivity and Born charges with their ground state (18 atoms, 75 k-points, further k-points of its own for the field's response): 41 s on 16 vCPUs (Intel Xeon)."]}}